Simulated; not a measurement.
{"series": "Local modes of v_W–H_i(-1) across hosts", "what_changes": "the host", "about": "These values are gathered from the members' own records, and the series may have further members that aren't given here. A pair of members is compared in the methods that have both. The methods disagree on it if two put it in opposite orders, each by more than any stated margin, and it's otherwise too close to tell if one is within that margin. Signs are counted likewise. A percentage is null where the mean size is within the margin. Agreement between methods doesn't show that they're right.", "quantities": [{"quantity": "the harmonic wavenumber of the highest local vibrational mode of the defect's light atoms and their neighbours, in cm⁻¹", "methods_and_checks": ["Plane-wave PAW DFT in VASP, by finite displacements, in cells of 64 to 224 sites. Each method relaxes the defect itself, on one fixed lattice. A mode counts as local only outside the host's phonon bands, so a defect with none may still vibrate faster than one whose mode lies in a gap between them. Another method's value is for the mode that is highest in r²SCAN, though it may not be that method's own highest. It's r²SCAN's value times their ratio, which may be from a smaller cell or fewer k-points. A small v is a vacancy. For modes of H, r²SCAN passed a check against 43 measured lines, mostly stretches, in Si, Ge, III–V and II–VI compounds and oxides. Taking the anharmonic fundamental where one is given, it was 3.3% off on average and 12% at worst, and its changes between defects in one host were 15% off, with the right sign in all 61 that were over 3%. Ten of those stretches have only a harmonic value, which was 5% too high on average. With the same anharmonic shifts, HSE06 was about 4% off (mostly too high), PBEsol 6% (mostly too low) and RPBE 3%."], "members": [{"member": "bulk 2H-WSe₂", "note": "In r²SCAN it lies 310% above the host's phonon bands. The light atom with the largest share is H (100%), which is nearest to W at 1.85 Å and W at 1.86 Å. Its spin is undecided. It's sensitive to the cell's size.", "r²SCAN": 1284.0, "PBEsol": 1258.0, "RPBE": 1270.0}, {"member": "bulk 2H-WS₂", "note": "In r²SCAN it lies 472% above the host's phonon bands. The light atom with the largest share is H (97%), which is nearest to S at 1.35 Å. Its spin is undecided.", "r²SCAN": 2568.0, "HSE06": 2605.0, "PBEsol": 2404.0, "RPBE": 2495.0}], "agreement": {"margin": 10.0, "all methods": {"on_each_member's_sign": {"agree": 2, "disagree": 0}, "on_each_pair's_order": {"agree": 1, "disagree": 0}}, "PBEsol against r²SCAN": {"on_each_member's_sign": {"agree": 2, "disagree": 0}, "on_each_pair's_order": {"agree": 1, "disagree": 0}, "mean_difference": -95.0, "mean_absolute_difference_as_percent_of_the_mean_size": 4.9, "mean_absolute_difference_in_changes_between_members_as_percent_of_their_mean_size": 10.7}, "RPBE against r²SCAN": {"on_each_member's_sign": {"agree": 2, "disagree": 0}, "on_each_pair's_order": {"agree": 1, "disagree": 0}, "mean_difference": -43.5, "mean_absolute_difference_as_percent_of_the_mean_size": 2.3, "mean_absolute_difference_in_changes_between_members_as_percent_of_their_mean_size": 4.6}}}]}